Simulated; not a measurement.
{"series": "Reactions of RhCl(CO)2 in the gas: insertion at Rh–Cl", "what_changes": "the other molecule", "about": "These values are gathered from the members' own records, and the series may have further members that aren't given here. A pair of members is compared in the methods that have both. The methods disagree on it if two put it in opposite orders, each by more than any stated margin, and it's otherwise too close to tell if one is within that margin. Signs are counted likewise. A percentage is null where the mean size is within the margin. Agreement between methods doesn't show that they're right.", "quantities": [{"quantity": "the reaction's enthalpy at 298 K, in kJ/mol", "methods_and_checks": ["Single points in def2-TZVPD in PySCF, on ωB97X-D3(BJ) structures (or in a few cases ωB97X-V's) that the learned potential OrbMol-v2 proposed, with harmonic thermal terms. Each is one reaction of free molecules in the gas, which was listed by rule, and the pair may react faster in another way. Against measurements on small molecules, ωB97M-V missed three of our five marks. Its reaction enthalpies are off by 7 kJ/mol on average (8%) in 27 cases with no transition metal, which passed, and by 20 (24%) in 14 with one, which missed. Its 16 rates of abstraction are off threefold on average, which passed. Its 12 other rates are off twentyfold, and their changes between like cases by 106%, which missed. The worst are its only two of transition metals: Ti(NMe2)4 with NH3 is ten million times too slow, for no known reason, and Fe(CO)4 with H2, which changes spin, 20,000 times too fast. Its 20 activation energies are off by 7 kJ/mol (42%), which missed. In that order CCSD(T), which lacks that Ti case, is off by 6%, 16%, elevenfold, eightfold and 21%. Four more cases have no calculated rate. Nearly all the rates are of silanes and germanes, and none is of Mo, W, Ru, Rh or Ir, nor of an exchange between centres, a silylation, an addition to an oxo or a transfer of O."], "members": [{"member": "RhCl(CO)2 + GeH2 → Rh(GeH2Cl)(CO)2", "note": "Its own record has doubts.", "ωB97M-V": -242.4, "PW6B95-D3(BJ)": -246.7, "PBE0-D3(BJ)": -254.4, "r²SCAN-D4": -257.1}, {"member": "RhCl(CO)2 + SiCl2 → Rh(SiCl3)(CO)2", "note": "Its own record has doubts.", "ωB97M-V": -218.9, "PW6B95-D3(BJ)": -222.1, "PBE0-D3(BJ)": -229.8, "r²SCAN-D4": -229.8}, {"member": "RhCl(CO)2 + SiF2 → Rh(SiClF2)(CO)2", "note": "Its own record has doubts.", "ωB97M-V": -219.4, "PW6B95-D3(BJ)": -225.3, "PBE0-D3(BJ)": -233.0, "r²SCAN-D4": -237.5}, {"member": "RhCl(CO)2 + SiH2 → Rh(SiH2Cl)(CO)2", "note": "Its own record has doubts.", "ωB97M-V": -301.9, "PW6B95-D3(BJ)": -310.0, "PBE0-D3(BJ)": -315.3, "r²SCAN-D4": -319.3}, {"member": "RhCl(CO)2 + SiHCl → Rh(SiHCl2)(CO)2", "note": "Its own record has doubts.", "ωB97M-V": -268.5, "PW6B95-D3(BJ)": -273.7, "PBE0-D3(BJ)": -280.4, "r²SCAN-D4": -283.2}], "agreement": {"margin": 4.0, "all methods": {"on_each_member's_sign": {"agree": 5, "disagree": 0}, "on_each_pair's_order": {"agree": 9, "disagree": 0, "too_close_to_tell": 1}}, "PW6B95-D3(BJ) against ωB97M-V": {"on_each_member's_sign": {"agree": 5, "disagree": 0}, "on_each_pair's_order": {"agree": 9, "disagree": 0, "too_close_to_tell": 1}, "mean_difference": -5.34, "mean_absolute_difference_as_percent_of_the_mean_size": 2.1, "mean_absolute_difference_in_changes_between_members_as_percent_of_their_mean_size": 5.3}, "PBE0-D3(BJ) against ωB97M-V": {"on_each_member's_sign": {"agree": 5, "disagree": 0}, "on_each_pair's_order": {"agree": 9, "disagree": 0, "too_close_to_tell": 1}, "mean_difference": -12.4, "mean_absolute_difference_as_percent_of_the_mean_size": 4.9, "mean_absolute_difference_in_changes_between_members_as_percent_of_their_mean_size": 3.2}, "r²SCAN-D4 against ωB97M-V": {"on_each_member's_sign": {"agree": 5, "disagree": 0}, "on_each_pair's_order": {"agree": 9, "disagree": 0, "too_close_to_tell": 1}, "mean_difference": -15.2, "mean_absolute_difference_as_percent_of_the_mean_size": 6.1, "mean_absolute_difference_in_changes_between_members_as_percent_of_their_mean_size": 7.9}}}]}